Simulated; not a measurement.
{"series": "Selective deposition: MoCl₅ [molybdenum pentachloride] on a layer of nPrCOOH [butanoic acid] on each surface", "what_changes": "the surface", "about": "These values are gathered from the members' own records, and the series may have further members that aren't given here. A pair of members is compared in the methods that have both. The methods disagree on it if two put it in opposite orders, each by more than any stated margin, and it's otherwise too close to tell if one is within that margin. Signs are counted likewise. A percentage is null where the mean size is within the margin. Agreement between methods doesn't show that they're right.", "quantities": [{"quantity": "the whole precursor's adsorption energy on the full layer, in eV", "methods_and_checks": ["Plane-wave PAW DFT on slabs in the DFT code. Learned potentials proposed the structures, r²SCAN+rVV10 converged them, and any other method is a single point on those. Energies have no zero-point terms. Each member has the fastest of its searched reactions, by transition-state theory at 250 °C and 10 Pa, so the sort can change along the series. A product can fall back until its by-product leaves, or until a further step uses it up, which is assumed to take a second. An H atom that splits off an arriving molecule on a metal is assumed not to return. The layer is one packing in a small periodic cell, on an ideal slab, and a missing molecule repeats in every cell. A real layer has a range of gaps, and boundaries and dirt, and can spread aside to make room. A co-reactant can also change it, as by hydrolysing a silane's remaining ligands. So these numbers don't say whether a real film grows. No barrier in a layer has been checked against a measurement. Forty cases on layers were searched again, from another seed and with twice the effort. In r²SCAN+rVV10, 76 bound states moved by 0.06 eV on average (5% of the binding), and three were lower by 0.2 to 0.9 eV. 126 reactions' tops moved by 0.15 eV (13% of their mean distance from the gas's level): 12 were lower by 0.2 to 1.3 eV, and 14 higher by 0.2 to 1.0. So the fastest rate at 250 °C moved over a hundredfold on 17 of 75 faces. Both searches share their potentials and their rules for sites, and can miss the same path. These are calculated steps on ideal slabs, and no forecast of whether or where a film grows, even where the methods agree. A rule that we built on such steps called 22 of 50 published cases of selective deposition rightly (44%), where always saying “no selectivity” gets 25."], "members": [{"member": "amorphous Al₂O₃ with 7.2 OH per nm²", "r²SCAN+rVV10": -0.57, "rev-vdW-DF2": -0.52, "optB88-vdW": -0.75, "HSE06-D3(BJ)": -0.58}, {"member": "amorphous SiO₂ with 4.1 OH per nm²", "r²SCAN+rVV10": -1.27, "rev-vdW-DF2": -1.1, "optB88-vdW": -1.43, "HSE06-D3(BJ)": -1.32}, {"member": "bare Mo(110)", "note": "It's held by a transfer of charge, with no bond, and so this depends on its coverage.", "r²SCAN+rVV10": -1.31, "rev-vdW-DF2": -1.0, "optB88-vdW": -1.27}, {"member": "bare TiN(100)", "note": "It's held by a transfer of charge, with no bond, and so this depends on its coverage.", "r²SCAN+rVV10": -1.82, "rev-vdW-DF2": -1.33, "optB88-vdW": -1.61}, {"member": "bare W(110)", "r²SCAN+rVV10": -1.86, "rev-vdW-DF2": -1.12, "optB88-vdW": -1.37}]}, {"quantity": "the whole precursor's adsorption energy on the layer with one molecule missing, in eV", "methods_and_checks": ["Plane-wave PAW DFT on slabs in the DFT code. Learned potentials proposed the structures, r²SCAN+rVV10 converged them, and any other method is a single point on those. Energies have no zero-point terms. Each member has the fastest of its searched reactions, by transition-state theory at 250 °C and 10 Pa, so the sort can change along the series. A product can fall back until its by-product leaves, or until a further step uses it up, which is assumed to take a second. An H atom that splits off an arriving molecule on a metal is assumed not to return. The layer is one packing in a small periodic cell, on an ideal slab, and a missing molecule repeats in every cell. A real layer has a range of gaps, and boundaries and dirt, and can spread aside to make room. A co-reactant can also change it, as by hydrolysing a silane's remaining ligands. So these numbers don't say whether a real film grows. No barrier in a layer has been checked against a measurement. Forty cases on layers were searched again, from another seed and with twice the effort. In r²SCAN+rVV10, 76 bound states moved by 0.06 eV on average (5% of the binding), and three were lower by 0.2 to 0.9 eV. 126 reactions' tops moved by 0.15 eV (13% of their mean distance from the gas's level): 12 were lower by 0.2 to 1.3 eV, and 14 higher by 0.2 to 1.0. So the fastest rate at 250 °C moved over a hundredfold on 17 of 75 faces. Both searches share their potentials and their rules for sites, and can miss the same path. These are calculated steps on ideal slabs, and no forecast of whether or where a film grows, even where the methods agree. A rule that we built on such steps called 22 of 50 published cases of selective deposition rightly (44%), where always saying “no selectivity” gets 25."], "members": [{"member": "amorphous Al₂O₃ with 7.2 OH per nm²", "r²SCAN+rVV10": -1.45, "rev-vdW-DF2": -1.2, "optB88-vdW": -1.56, "HSE06-D3(BJ)": -1.47}, {"member": "amorphous SiO₂ with 4.1 OH per nm²", "r²SCAN+rVV10": -1.18, "rev-vdW-DF2": -1.03, "optB88-vdW": -1.33, "HSE06-D3(BJ)": -1.2}, {"member": "bare Mo(110)", "note": "No sound bound state of the whole precursor was found, but a pose reacted as DFT relaxed it."}, {"member": "bare TiN(100)", "note": "It binds more strongly beyond a barrier to its entry. It's held by a transfer of charge, with no bond, and so this depends on its coverage.", "r²SCAN+rVV10": -2.16, "rev-vdW-DF2": -1.54, "optB88-vdW": -1.88}, {"member": "bare W(110)", "r²SCAN+rVV10": -3.51, "rev-vdW-DF2": -2.73, "optB88-vdW": -2.84}]}, {"quantity": "the energy of the fastest reaction's top on the layer with one molecule missing, from the reactants, in eV", "methods_and_checks": ["Plane-wave PAW DFT on slabs in the DFT code. Learned potentials proposed the structures, r²SCAN+rVV10 converged them, and any other method is a single point on those. Energies have no zero-point terms. Each member has the fastest of its searched reactions, by transition-state theory at 250 °C and 10 Pa, so the sort can change along the series. A product can fall back until its by-product leaves, or until a further step uses it up, which is assumed to take a second. An H atom that splits off an arriving molecule on a metal is assumed not to return. The layer is one packing in a small periodic cell, on an ideal slab, and a missing molecule repeats in every cell. A real layer has a range of gaps, and boundaries and dirt, and can spread aside to make room. A co-reactant can also change it, as by hydrolysing a silane's remaining ligands. So these numbers don't say whether a real film grows. No barrier in a layer has been checked against a measurement. Forty cases on layers were searched again, from another seed and with twice the effort. In r²SCAN+rVV10, 76 bound states moved by 0.06 eV on average (5% of the binding), and three were lower by 0.2 to 0.9 eV. 126 reactions' tops moved by 0.15 eV (13% of their mean distance from the gas's level): 12 were lower by 0.2 to 1.3 eV, and 14 higher by 0.2 to 1.0. So the fastest rate at 250 °C moved over a hundredfold on 17 of 75 faces. Both searches share their potentials and their rules for sites, and can miss the same path. These are calculated steps on ideal slabs, and no forecast of whether or where a film grows, even where the methods agree. A rule that we built on such steps called 22 of 50 published cases of selective deposition rightly (44%), where always saying “no selectivity” gets 25."], "members": [{"member": "amorphous Al₂O₃ with 7.2 OH per nm²", "note": "O–H* + MoCl₅ → O–MoCl₄* + HCl. Somewhere on its path other bonds changed too, or an inhibitor was pushed up.", "r²SCAN+rVV10": 0.47, "rev-vdW-DF2": 0.73, "optB88-vdW": 0.4, "HSE06-D3(BJ)": 0.43}, {"member": "amorphous SiO₂ with 4.1 OH per nm²", "note": "O–H* + MoCl₅ → O–MoCl₄* + HCl.", "r²SCAN+rVV10": -0.24, "rev-vdW-DF2": -0.08, "optB88-vdW": -0.38, "HSE06-D3(BJ)": -0.22}, {"member": "bare Mo(110)", "note": "MoCl₅ → MoCl₄* + Cl*. Somewhere on its path other bonds changed too, or an inhibitor was pushed up.", "r²SCAN+rVV10": -3.19, "rev-vdW-DF2": -2.51, "optB88-vdW": -2.65}, {"member": "bare TiN(100)", "note": "MoCl₅ → MoCl₅*, between the inhibitors. Its top is a constrained structure, and no saddle.", "r²SCAN+rVV10": -1.93, "rev-vdW-DF2": -1.14, "optB88-vdW": -1.53}, {"member": "bare W(110)", "note": "No further reaction was searched, since in the learned potential the precursor reacts freely with the face itself. The products of scission of its Mo–Cl bond didn't keep their bonds as DFT relaxed them."}]}, {"quantity": "the energy of the fastest reaction's top on the full layer, from the reactants, in eV", "methods_and_checks": ["Plane-wave PAW DFT on slabs in the DFT code. Learned potentials proposed the structures, r²SCAN+rVV10 converged them, and any other method is a single point on those. Energies have no zero-point terms. Each member has the fastest of its searched reactions, by transition-state theory at 250 °C and 10 Pa, so the sort can change along the series. A product can fall back until its by-product leaves, or until a further step uses it up, which is assumed to take a second. An H atom that splits off an arriving molecule on a metal is assumed not to return. The layer is one packing in a small periodic cell, on an ideal slab, and a missing molecule repeats in every cell. A real layer has a range of gaps, and boundaries and dirt, and can spread aside to make room. A co-reactant can also change it, as by hydrolysing a silane's remaining ligands. So these numbers don't say whether a real film grows. No barrier in a layer has been checked against a measurement. Forty cases on layers were searched again, from another seed and with twice the effort. In r²SCAN+rVV10, 76 bound states moved by 0.06 eV on average (5% of the binding), and three were lower by 0.2 to 0.9 eV. 126 reactions' tops moved by 0.15 eV (13% of their mean distance from the gas's level): 12 were lower by 0.2 to 1.3 eV, and 14 higher by 0.2 to 1.0. So the fastest rate at 250 °C moved over a hundredfold on 17 of 75 faces. Both searches share their potentials and their rules for sites, and can miss the same path. These are calculated steps on ideal slabs, and no forecast of whether or where a film grows, even where the methods agree. A rule that we built on such steps called 22 of 50 published cases of selective deposition rightly (44%), where always saying “no selectivity” gets 25."], "members": [{"member": "amorphous SiO₂ with 4.1 OH per nm²", "note": "[C₄H₇O₂]* + MoCl₅ → Cl* + [C₄H₇O₂]MoCl₄, where the inhibitor's group is in square brackets.", "r²SCAN+rVV10": 0.63, "rev-vdW-DF2": 0.78, "optB88-vdW": 0.42, "HSE06-D3(BJ)": 0.73}, {"member": "bare Mo(110)", "note": "[O]* + MoCl₅ → Cl* + [O]MoCl₄, where the inhibitor's group is in square brackets.", "r²SCAN+rVV10": -0.7, "rev-vdW-DF2": -0.11, "optB88-vdW": -0.44}, {"member": "bare TiN(100)", "note": "MoCl₅ → MoCl₄* + Cl*. Its product has a MoCl₄ with no bond to the face or the layer. Whether that would stay wasn't calculated.", "r²SCAN+rVV10": 0.5, "rev-vdW-DF2": 1.03, "optB88-vdW": 0.67}, {"member": "bare W(110)", "note": "[O]* + MoCl₅ → Cl* + [O]MoCl₄, where the inhibitor's group is in square brackets.", "r²SCAN+rVV10": -1.59, "rev-vdW-DF2": -1.01, "optB88-vdW": -1.28}]}]}